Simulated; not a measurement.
{"formula": "NaRaBS3", "space_group": "C2/m", "property": "Bader charges", "method": {"name": "r²SCAN, with Bader's analysis of the density", "program": "our DFT code", "known_error": "In our tests on over 100 crystals, our DFT code's and VASP's mean charges of an element differed by 0.01 e in the median, and by about 0.3 e at most, in perchlorates, where our DFT code's match a calculation with all the electrons."}, "notes": ["A Bader charge is not an oxidation state: in a salt it's usually smaller, and in an alloy it also counts how the atoms share the space.", "Our own script averages the atoms' charges, and gives any maximum of the density on a bond between two like atoms of a non-metal or metalloid to those atoms.", "The values leave out spin–orbit coupling.", "The remaining notes are on the crystal's structure and ground state.", "Nearly all the compounds of Ra from which the hull is built are copies of like elements' compounds, so a missing competing phase is likelier than usual.", "The gap in r²SCAN is typically 20 to 30% too narrow, by our tests."], "structure": {"cell": {"a": 11.763, "b": 6.817, "c": 7.344, "beta": 102.32}, "sites": [["Na", "2a", 0, 0, 0], ["Na", "2c", 0, 0, 0.5], ["Ra", "4i", 0.3367, 0, 0.2669], ["B", "4i", 0.3311, 0, 0.7476], ["S", "4i", 0.1929, 0, 0.8228], ["S", "8j", 0.1005, 0.2702, 0.2944]], "relaxed_in": "r²SCAN", "starting_structure": "a guess, made by putting other elements into another crystal's structure, with its cell estimated from like compounds, by learned potentials and a fit to DFT's volumes"}, "values": {"mean_charges_e": {"Na": 0.87, "Ra": 1.57, "B": 1.75, "S": -1.39}, "mean_basin_volumes_Å3": {"Na": 9.1, "Ra": 31.1, "B": 4.5, "S": 33.0}}, "ground_state": {"method": "r²SCAN", "program": "our DFT code", "energy_above_hull_meV_per_atom": 0, "magnetic_order": "none"}, "run_times": {"this_property": ["Our DFT code, r²SCAN single point with Bader charges (12 atoms, 144 k-points): 33 s on 4 vCPUs (Intel Xeon)."]}}